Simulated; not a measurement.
{"formula": "Sc2(CO3)3", "space_group": "I2_13", "property": "phonon spectrum", "method": {"name": "harmonic phonons by finite displacements in r²SCAN", "program": "Our DFT code for the forces and phonopy 4.13 for the interpolation, with our own scripts for the force constants and sums", "known_error": "In our tests of r²SCAN, 11 of 136 crystals with a measured structure had an imaginary mode, and in 7 crystals whose lowest mode was at 20i to 73i cm⁻¹, VASP's lay within 9 cm⁻¹ of it."}, "notes": ["The force constants are from frozen waves at 3 distinct wavevectors, on a superlattice that is at least 15 Å across.", "The LO–TO splitting is from Born charges and ε∞ found by perturbation theory in our DFT code with r²SCAN.", "The zone's boundary is listed only where a wave doubles the cell.", "The dispersion's lines are in the reciprocal axes of the conventional cell, and run from Γ up to the wave that doubles the primitive cell. A point with * is interpolated, which is least sure for the lowest branches, and can make a real mode imaginary. At ζ = 0 the longitudinal modes have their shift for that direction.", "A negative frequency is an imaginary one.", "The remaining notes are on the crystal's structure and ground state.", "The gap in r²SCAN is typically 20 to 30% too narrow, by our tests."], "caution": "Some of these results are doubtful; see the notes after them.", "structure": {"cell": {"a": 8.806}, "sites": [["Sc", "8a", 0.0421, 0.0421, 0.0421], ["C", "12b", 0.3556, 0, 0.25], ["O", "12b", 0.498, 0, 0.25], ["O", "24c", 0.0173, 0.1249, 0.2824]], "relaxed_in": "r²SCAN", "starting_structure": "a guess, made by putting other elements into another crystal's structure, and relaxing or resizing it with learned potentials"}, "values": {"has_imaginary_modes": true, "most_imaginary_frequency_cm-1": -150, "most_imaginary_at": "H", "highest_frequency_cm-1": 1631, "optical_frequencies_at_gamma_cm-1": [-136, -136, -136, -108, -108, -108, 71, 71, 71, 100, 146, 146, 146, 160, 160, 160, 178, 178, 186, 186, 186, 218, 220, 220, 220, 238, 238, 238, 244, 244, 245, 259, 259, 259, 298, 298, 298, 366, 366, 395, 395, 395, 449, 449, 449, 746, 746, 746, 760, 760, 760, 762, 769, 769, 783, 783, 783, 808, 808, 808, 816, 816, 816, 1116, 1116, 1116, 1158, 1159, 1159, 1448, 1448, 1448, 1514, 1514, 1514, 1578, 1578, 1580, 1580, 1580, 1631], "frequencies_at_zone_boundary_cm-1": {"H": [-150, -150, -104, -95, -95, -95, 54, 54, 112, 124, 124, 124, 127, 127, 130, 130, 130, 148, 148, 148, 164, 166, 166, 184, 184, 184, 227, 227, 227, 231, 240, 240, 240, 259, 259, 259, 298, 298, 298, 363, 363, 363, 391, 391, 398, 453, 453, 453, 743, 743, 758, 758, 758, 767, 767, 767, 774, 783, 783, 783, 807, 807, 816, 816, 816, 817, 1117, 1117, 1117, 1159, 1159, 1159, 1443, 1451, 1451, 1519, 1519, 1519, 1598, 1598, 1598, 1603, 1603, 1603], "N": [-142, -123, -108, -91, -78, -24, 56, 57, 75, 89, 98, 108, 117, 128, 128, 142, 144, 152, 165, 167, 174, 184, 190, 197, 207, 213, 216, 218, 229, 231, 239, 240, 245, 251, 253, 263, 272, 286, 308, 326, 346, 359, 397, 426, 436, 438, 447, 456, 749, 750, 750, 752, 752, 756, 765, 774, 776, 778, 784, 786, 808, 809, 810, 813, 819, 819, 1117, 1137, 1137, 1139, 1140, 1159, 1447, 1470, 1474, 1492, 1516, 1521, 1573, 1578, 1597, 1600, 1619, 1619]}, "dispersion_cm-1": {"(ζ, 0, 0)": {"ζ = 0": [-136, -136, -111, -108, -108, -55, 0, 0, 0, 71, 71, 83, 100, 146, 146, 154, 160, 160, 160, 178, 178, 186, 186, 186, 218, 220, 220, 221, 238, 238, 238, 244, 244, 245, 259, 259, 277, 298, 298, 326, 366, 366, 395, 395, 448, 449, 449, 455, 746, 746, 753, 760, 760, 761, 762, 769, 769, 783, 783, 783, 808, 808, 809, 816, 816, 819, 1116, 1116, 1118, 1158, 1159, 1159, 1448, 1448, 1489, 1514, 1514, 1531, 1578, 1578, 1580, 1580, 1616, 1631], "ζ = 1/2*": [-147, -134, -110, -105, -85, -38, 60, 63, 73, 76, 85, 98, 117, 130, 141, 145, 145, 157, 161, 168, 173, 184, 186, 196, 196, 216, 219, 225, 227, 227, 231, 237, 241, 255, 257, 266, 269, 281, 324, 339, 349, 373, 393, 401, 427, 446, 446, 462, 744, 749, 750, 754, 759, 761, 764, 769, 779, 779, 783, 784, 808, 808, 811, 814, 818, 819, 1117, 1117, 1138, 1139, 1158, 1160, 1445, 1451, 1480, 1501, 1517, 1526, 1580, 1586, 1587, 1595, 1612, 1624], "ζ = 1": [-150, -150, -104, -95, -95, -95, 54, 54, 112, 124, 124, 124, 127, 127, 130, 130, 130, 148, 148, 148, 164, 166, 166, 184, 184, 184, 227, 227, 227, 231, 240, 240, 240, 259, 259, 259, 298, 298, 298, 363, 363, 363, 391, 391, 398, 453, 453, 453, 743, 743, 758, 758, 758, 767, 767, 767, 774, 783, 783, 783, 807, 807, 816, 816, 816, 817, 1117, 1117, 1117, 1159, 1159, 1159, 1443, 1451, 1451, 1519, 1519, 1519, 1598, 1598, 1598, 1603, 1603, 1603]}, "(ζ, ζ, 0)": {"ζ = 0": [-136, -136, -111, -108, -108, -55, 0, 0, 0, 71, 71, 83, 100, 146, 146, 154, 160, 160, 160, 178, 178, 186, 186, 186, 218, 220, 220, 221, 238, 238, 238, 244, 244, 245, 259, 259, 277, 298, 298, 326, 366, 366, 395, 395, 448, 449, 449, 455, 746, 746, 753, 760, 760, 761, 762, 769, 769, 783, 783, 783, 808, 808, 809, 816, 816, 819, 1116, 1116, 1118, 1158, 1159, 1159, 1448, 1448, 1489, 1514, 1514, 1531, 1578, 1578, 1580, 1580, 1616, 1631], "ζ = 1/4*": [-143, -128, -110, -100, -96, -32, 45, 46, 74, 78, 80, 87, 103, 134, 140, 145, 151, 156, 168, 173, 177, 185, 194, 201, 203, 212, 214, 221, 228, 232, 236, 243, 247, 253, 257, 265, 269, 286, 309, 333, 349, 364, 396, 412, 437, 444, 448, 458, 746, 749, 750, 753, 757, 761, 765, 772, 773, 781, 782, 785, 808, 809, 809, 814, 818, 819, 1117, 1123, 1123, 1153, 1153, 1159, 1447, 1455, 1490, 1496, 1517, 1525, 1573, 1578, 1588, 1592, 1615, 1628], "ζ = 7/24*": [-143, -127, -109, -98, -93, -26, 50, 51, 74, 80, 86, 89, 110, 131, 136, 144, 149, 155, 171, 172, 177, 182, 194, 200, 203, 211, 214, 222, 227, 231, 236, 243, 246, 252, 256, 265, 268, 289, 306, 336, 344, 363, 397, 416, 436, 443, 448, 458, 746, 749, 750, 753, 756, 759, 765, 772, 774, 781, 783, 785, 808, 809, 809, 814, 818, 819, 1117, 1125, 1125, 1151, 1151, 1159, 1447, 1457, 1490, 1493, 1517, 1524, 1573, 1578, 1590, 1594, 1615, 1626], "ζ = 1/2": [-142, -123, -108, -91, -78, -24, 56, 57, 75, 89, 98, 108, 117, 128, 128, 142, 144, 152, 165, 167, 174, 184, 190, 197, 207, 213, 216, 218, 229, 231, 239, 240, 245, 251, 253, 263, 272, 286, 308, 326, 346, 359, 397, 426, 436, 438, 447, 456, 749, 750, 750, 752, 752, 756, 765, 774, 776, 778, 784, 786, 808, 809, 810, 813, 819, 819, 1117, 1137, 1137, 1139, 1140, 1159, 1447, 1470, 1474, 1492, 1516, 1521, 1573, 1578, 1597, 1600, 1619, 1619]}, "(ζ, ζ, ζ)": {"ζ = 0": [-136, -136, -111, -108, -108, -55, 0, 0, 0, 71, 71, 83, 100, 146, 146, 154, 160, 160, 160, 178, 178, 186, 186, 186, 218, 220, 220, 221, 238, 238, 238, 244, 244, 245, 259, 259, 277, 298, 298, 326, 366, 366, 395, 395, 448, 449, 449, 455, 746, 746, 753, 760, 760, 761, 762, 769, 769, 783, 783, 783, 808, 808, 809, 816, 816, 819, 1116, 1116, 1118, 1158, 1159, 1159, 1448, 1448, 1489, 1514, 1514, 1531, 1578, 1578, 1580, 1580, 1616, 1631], "ζ = 1/2*": [-130, -130, -84, -84, -58, -58, 74, 74, 77, 77, 104, 104, 124, 124, 133, 133, 153, 153, 160, 160, 181, 181, 191, 191, 202, 202, 214, 214, 224, 224, 245, 245, 261, 261, 262, 262, 300, 300, 311, 311, 318, 318, 422, 422, 443, 443, 448, 448, 749, 749, 751, 751, 752, 752, 771, 771, 774, 774, 788, 788, 809, 809, 811, 811, 819, 819, 1136, 1136, 1137, 1137, 1141, 1141, 1472, 1472, 1472, 1472, 1514, 1514, 1570, 1570, 1610, 1610, 1613, 1613], "ζ = 1": [-150, -150, -104, -95, -95, -95, 54, 54, 112, 124, 124, 124, 127, 127, 130, 130, 130, 148, 148, 148, 164, 166, 166, 184, 184, 184, 227, 227, 227, 231, 240, 240, 240, 259, 259, 259, 298, 298, 298, 363, 363, 363, 391, 391, 398, 453, 453, 453, 743, 743, 758, 758, 758, 767, 767, 767, 774, 783, 783, 783, 807, 807, 816, 816, 816, 817, 1117, 1117, 1117, 1159, 1159, 1159, 1443, 1451, 1451, 1519, 1519, 1519, 1598, 1598, 1598, 1603, 1603, 1603]}}, "density_of_states": {"bin_width_cm-1": 100, "percent_of_modes": [6, 16, 16, 6, 6, 0, 0, 14, 7, 0, 0, 7, 0, 0, 4, 7, 3], "percent_imaginary": 7.1}, "mean_frequency_cm-1": null, "zero_point_energy_meV_per_atom": null, "vibrational_entropy_J_per_K_mol_atoms": null, "isochoric_heat_capacity_J_per_K_mol_atoms": null}, "ground_state": {"method": "r²SCAN", "program": "our DFT code", "energy_above_hull_meV_per_atom": 0, "magnetic_order": "none"}, "notes_on_the_results": {"notes": ["There are imaginary modes at 3 of the 3 wavevectors that were calculated. The lowest calculated mode is 150i cm⁻¹ at H. It has 85% of its kinetic energy on O and 10% on Sc. O moves furthest. So the crystal would distort at 0 K, unless zero-point motion prevents it. Heat can make such a structure stable, which harmonic phonons can't show.", "The optical frequencies at Γ are without the shift of the longitudinal modes, which takes none above the highest.", "The sums over the modes don't count as values, since they need every mode to be real. With every imaginary mode, which is 7.1% of all, taken as a real one of the same size, the sums over the zone give a mean frequency of 591 cm⁻¹, a zero-point energy of 109.9 meV per atom, and at 298 K an entropy of 17.4 and a heat capacity of 15.0 J/(K·mol of atoms). The lowest gap in the spectrum runs from 375 to 391 cm⁻¹."]}, "run_times": {"this_property": ["Our DFT code, r²SCAN single point (28 atoms, 32 k-points): 15 s on 4 vCPUs (AMD EPYC).", "Our DFT code, r²SCAN single point, 66 runs: from 7 s (28 atoms, 32 k-points) to 20 s (56 atoms, 16 k-points) on 16 vCPUs (AMD EPYC), summing to 16 min.", "Our DFT code, r²SCAN DFPT permittivity and Born charges with their ground state (28 atoms, 3×3×3 k-mesh, further k-points of its own for the field's response): 14 s on 16 vCPUs (AMD EPYC).", "phonopy, phonon spectrum and thermal properties from given force constants (28 atoms): 4 s on 4 vCPUs (AMD EPYC).", "phonopy, phonon density of states from given force constants (28 atoms): 2 s on 4 vCPUs (AMD EPYC).", "phonopy, phonon dispersion from given force constants (28 atoms): 1 s on 4 vCPUs (AMD EPYC).", "Together these used 4.3 vCPU-hours."]}}